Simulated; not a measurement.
{"property": "how strain changes a point defect's energies", "host": "α-quartz", "formula": "SiO2", "defect": "an interstitial F", "symbol": "F_i", "method": "Plane-wave PAW DFT, in a supercell of 144 sites with one k-point away from Γ, Gaussian smearing of 0.01 eV and no symmetry, at 0 K and without vibrations, dispersion or spin–orbit coupling. Each charge starts from its own lowest site, structure and spin, which a search of many sites, rebonded shapes and random moves had found in r²SCAN and HSE06, without strain and with an older build. HSE06 relaxed the atoms to 0.005 eV/Å without strain, and to 0.01 at each strain of the series. DD-r²SCAN and r²SCAN each moved the atoms again, without strain. Each method has its own lattice and elastic constants, and its cutoff's middle is 510 eV in HSE06, 570 eV in DD-r²SCAN and 570 eV in r²SCAN. DD-r²SCAN is a dielectric-dependent global hybrid on r²SCAN, whose 41.7% of exact exchange is the inverse of r²SCAN's optical permittivity. G₀W₀ gives only the slope of the host's gap, on r²SCAN's orbitals and lattice and among 4×4×2 k-points, and warned that its gap or screening isn't converged. Each relaxed cell was searched for lower electronic states, with an open shell's net spin held. A strained one starts from the unstrained structure and magnetic order, so another form may come lower under strain. Dipoles come from the stress less the perfect supercell's, averaged over the defect's own symmetry. Charged formation energies have Kumagai and Oba's correction, with r²SCAN's static permittivity and its slope in the strain. Their dipoles take the band edge's own slope, in place of the program's estimated offset.", "known_error": "Against measurements, and as a share of their mean size, HSE06 missed the volumes of 12 dopants in Si, Ge, GaAs and diamond by 20% on average, the pressure shifts of 16 levels in Si, Ge, GaAs and InP by 19%, and the traceless dipoles of 6 defects in Si and diamond by 26%, with every clear sign right. Most of those levels' shifts are largely the band's own. No other host was checked, and so no oxide or nitride.", "definitions": "Strain and stress are positive in tension. The conventional cell's a lies along x and its b in the plane of x and y, and tensors are listed as xx, yy, zz, yz, xz and xy. The elastic dipole is minus the formation energy's slope in the strain, with the atoms' chemical potentials fixed. The relaxation volume is that energy's slope in the pressure, where 1 Å³ is 6.24 meV/GPa. It's the crystal's change of volume at a fixed number of sites. An atom's listed neighbours are only its nearest, and may leave out bonds that are over about a tenth longer. A charged defect's values depend on where its electrons go, and have the Fermi level tied to the valence band's top unless they name the conduction band. Where a strain splits either edge, dipoles and slopes take its mean, while the series takes the highest valence state and the lowest conduction one. Under biaxial strain the crystal is a film on the named plane with a free face, and under uniaxial stress a bar along the named direction with free sides, both by linear elasticity. Slopes are for the printed orientation under each equivalent plane or direction. The series takes at each sign the one that lowers the energy most, as if the defect could turn. Each charge is oriented and turned by itself, so the difference of two charges' printed slopes needn't be a level's. The values hold only for the printed form and its copies under the host's symmetry. Any form on an unlike site or along an unlike bond wasn't strained, though it can lie close in energy and have slopes of the other sign.", "notes": ["In this host relaxation volumes, and the slopes that follow from them, can depend on the supercell's size. In r²SCAN a larger supercell changed 5 of 14 tested states' relaxation volumes in this host by 12 to 26%.", "A charged state's volume from the pressure series' energies is rough in this host. A level that involves a strongly relaxed state can depend on the cell. ", "By the search it can also take the charge +1, at which it wasn't strained.", "All the methods share a supercell and k-point that needn't have the host's symmetry. Where an unpaired electron has nearly equal orbitals to choose from, that can pick one or turn the dipole.", "At a biaxial strain of -2% in HSE06, the charge -1 may have changed its form, as an atom moved 0.37 Å."], "host_crystal": {"space_group": "P3_221", "a_b_c_Å": {"HSE06": [4.982, 4.982, 5.467], "DD-r²SCAN": [4.904, 4.904, 5.392], "r²SCAN": [4.919, 4.919, 5.416]}, "volume_per_atom_Å3": {"HSE06": 13.06, "DD-r²SCAN": 12.48, "r²SCAN": 12.61}, "bulk_modulus_GPa": {"HSE06": 32, "DD-r²SCAN": 36, "r²SCAN": 38}, "elastic_constants_in_HSE06_GPa": {"C11": 87, "C12": -3, "C13": 7, "C14": 20, "C24": -20, "C33": 94, "C44": 55, "C56": 20, "C66": 45}, "band_gap_eV": {"HSE06": 7.7, "DD-r²SCAN": 10.63, "r²SCAN": 6.61}, "gap_under_pressure_meV_per_GPa": {"HSE06": 105.0, "DD-r²SCAN": 129.0, "r²SCAN": 93.1, "G₀W₀": 77.2}, "dipole_to_add_per_unit_charge_for_the_conduction_band_in_HSE06_eV": [3.5, 3.5, 3.0, 0.0, 0.0, 0.0]}, "states": [{"charge": 0, "net_spin_μB": 1, "structure_in_HSE06": {"point_group_within_0.04_Å": "1", "in_words": "One F lies between the sites, with 1 Si at 1.60 Å. One O has 2 Si at 1.61 to 1.62 Å, and lies 0.65 Å from a site of O, which in the perfect crystal has 2 neighbours at a mean 1.61 Å. The host's other largest moves are Si by 0.60 Å and O by 0.37 Å. The largest moments, in μB, are 0.82 on O.", "nearest_atoms_Å": ["O -0.73 0.97 -0.13", "F 0.73 -0.97 0.13", "Si 0.72 0.44 -0.61", "Si -1.96 0.94 0.92", "O 0.33 2.52 -1.54", "O -3.21 1.44 0.05"]}, "Bader_charges_and_volumes_in_HSE06": "F -0.89 e and 13.5 Å³; O -1.63 e and 16.7 Å³; the perfect host's O -1.68 e and 18.2 Å³; the perfect host's Si +3.35 e and 2.7 Å³", "elastic_dipole_eV": {"HSE06": [8.6, 3.2, 4.1, -1.5, 0.9, -0.6], "DD-r²SCAN": [9.7, 4.3, 5.0, -1.8, 0.9, -0.7], "r²SCAN": [10.7, 0.9, 4.1, 3.0, 0.5, -0.1]}, "relaxation_volume_Å3": {"HSE06": 27.0, "DD-r²SCAN": 28.6, "r²SCAN": 22.4}, "slopes_of_the_formation_energy": {"meV_per_%_of_biaxial_strain": {"(0 0 1)": {"HSE06": -112, "DD-r²SCAN": -132, "r²SCAN": -106}}, "meV_per_%_of_strain_under_uniaxial_stress": {"[1 0 0]": {"HSE06": -87, "DD-r²SCAN": -95, "r²SCAN": -91}, "[1 1 0]": {"HSE06": -29, "DD-r²SCAN": -27, "r²SCAN": -18}, "[0 1 0]": {"HSE06": -45, "DD-r²SCAN": -47, "r²SCAN": -24}}}}, {"charge": -1, "net_spin_μB": 0, "structure_in_HSE06": {"point_group_within_0.1_Å": "1", "in_words": "One F lies between the sites, with 1 Si at 1.70 Å. One O has 2 Si at 1.56 to 1.65 Å, and lies 0.44 Å from a site of O, which in the perfect crystal has 2 neighbours at a mean 1.61 Å. The host's other largest moves are O by 0.37 Å and O by 0.37 Å.", "nearest_atoms_Å": ["O -0.85 0.79 0.04", "F 0.85 -0.79 -0.04", "Si -2.10 0.90 0.97", "Si 0.59 0.74 -0.76", "O 0.77 0.01 -2.25", "O -3.33 1.43 0.06"]}, "Bader_charges_and_volumes_in_HSE06": "F -0.89 e and 13.5 Å³; O -1.68 e and 17.4 Å³", "elastic_dipole_eV": {"HSE06": [11.0, 1.0, 5.6, 0.9, -0.2, 0.4], "DD-r²SCAN": [10.6, 0.8, 5.6, 3.0, -0.4, 0.0], "r²SCAN": [9.5, 1.2, 5.3, 3.2, -0.6, -0.1]}, "relaxation_volume_Å3": {"HSE06": 29.5, "DD-r²SCAN": 25.2, "r²SCAN": 22.5}, "relaxation_volume_with_the_Fermi_level_at_the_conduction_band_Å3": {"HSE06": 12.7, "DD-r²SCAN": 4.5, "r²SCAN": 7.6}, "slopes_of_the_formation_energy": {"meV_per_%_of_biaxial_strain": {"(0 0 1)": {"HSE06": -112, "DD-r²SCAN": -105, "r²SCAN": -95}}, "meV_per_%_of_strain_under_uniaxial_stress": {"[1 0 0]": {"HSE06": -102, "DD-r²SCAN": -88, "r²SCAN": -77}, "[1 1 0]": {"HSE06": -33, "DD-r²SCAN": -24, "r²SCAN": -21}, "[0 1 0]": {"HSE06": -25, "DD-r²SCAN": -22, "r²SCAN": -21}}}}], "levels": [{"transition": "(0/-1)", "above_the_valence_band_eV": {"HSE06": 2.06, "DD-r²SCAN": 3.91, "r²SCAN": 1.31}, "growth_of_its_distance_from_the_valence_band_meV_per_GPa": {"HSE06": 15, "DD-r²SCAN": -21, "r²SCAN": 1}, "growth_of_its_distance_from_the_conduction_band_meV_per_GPa": {"HSE06": 90, "DD-r²SCAN": 150, "r²SCAN": 93}}], "agreement_of_the_methods": "Each of the defect's volumes and slopes has 3 methods. Of the 13 that aren't close to zero, they differ on the sign of 1 (the shift of (0/-1) from the valence band), and their range is a median 25% of the largest size. They differ on the order of the charges' volumes.", "series_in_HSE06": {"hydrostatic_pressure": {"volume_change_%": [-1.5, 0.0, 1.5], "pressure_GPa": [0.52, 0.0, -0.45], "band_gap_eV": [7.754, 7.702, 7.649], "charge_0": {"change_in_formation_energy_meV": [82, 0, -77], "mean_distance_from_F_to_its_1_nearest_Si_Å": [1.608, 1.596, 1.593]}, "charge_-1": {"change_in_formation_energy_meV": [86, 0, -91], "mean_distance_from_F_to_its_1_nearest_Si_Å": [1.704, 1.702, 1.699]}, "(0/-1)_above_the_valence_band_eV": [2.068, 2.063, 2.049]}, "biaxial_strain_on_(0 0 1)": {"strain_%": [-2.0, -1.0, 0.0, 1.0, 2.0], "stress_GPa": [-1.82, -0.88, 0.0, 0.78, 1.53], "volume_change_per_unit_strain": 1.85, "band_gap_eV": [7.834, 7.768, 7.702, 7.633, 7.55], "rise_of_the_valence_top_beyond_its_mean_slope_meV": [-1, -1, 0, 4, 21], "charge_0": {"change_in_formation_energy_meV": [232, 114, 0, -106, -196], "mean_distance_from_F_to_its_1_nearest_Si_Å": [1.613, 1.608, 1.596, 1.592, 1.59]}, "charge_-1": {"change_in_formation_energy_meV": [204, 106, 0, -117, -242], "mean_distance_from_F_to_its_1_nearest_Si_Å": [1.701, 1.704, 1.702, 1.697, 1.694]}, "(0/-1)_above_the_valence_band_eV": [2.034, 2.055, 2.063, 2.053, 2.017]}, "uniaxial_stress_along_[1 0 0]_unless_another_is_named": {"strain_%": [-1.0, 0.0, 1.0], "stress_GPa": [-0.8, 0.0, 0.8], "volume_change_per_unit_strain": 0.89, "band_gap_eV": [7.733, 7.702, 7.657], "rise_of_the_valence_top_beyond_its_mean_slope_meV": [0, 0, 13], "charge_0": {"direction": ["[1 1 0]", null, "[1 0 0]"], "change_in_formation_energy_meV": [30, 0, -85], "mean_distance_from_F_to_its_1_nearest_Si_Å": [1.598, 1.596, 1.609]}, "charge_-1": {"direction": ["[0 1 0]", null, "[1 0 0]"], "change_in_formation_energy_meV": [28, 0, -118], "mean_distance_from_F_to_its_1_nearest_Si_Å": [1.702, 1.702, 1.698]}, "(0/-1)_above_the_valence_band_eV": [2.06, 2.063, 2.029]}}, "run_times": ["HSE06 relaxation and search for lower states of the perfect supercell, in the DFT code (144 atoms): 24 s on one H200.", "HSE06 relaxation and search for lower states, in the DFT code, 2 runs (145 atoms): 26 to 37 s each on one H200.", "HSE06 relaxations and searches for lower states under strain of the perfect supercell, in the DFT code, 2 runs (144 atoms): 36 to 37 s each on one H100.", "HSE06 relaxations and searches for lower states under strain of the perfect supercell, in the DFT code, 3 runs (144 atoms): 38 to 68 s each on one H200.", "HSE06 relaxations and searches for lower states under strain, in the DFT code, 2 runs (145 atoms): 149 to 229 s each on one H200.", "DD-r²SCAN relaxation and search for lower states of the perfect supercell, in the DFT code (144 atoms): 47 s on one H200.", "DD-r²SCAN relaxation and search for lower states, in the DFT code, 2 runs (145 atoms): 33 to 50 s each on one H200.", "r²SCAN relaxation and search for lower states of the perfect supercell, in the DFT code (144 atoms): 97 s on 8 vCPUs (AMD EPYC).", "r²SCAN relaxation and search for lower states, in the DFT code, 2 runs (145 atoms): 99 to 161 s each on 8 vCPUs (AMD EPYC)."]}